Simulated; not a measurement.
{"material": "P-3m1 Ge₂Sb₂Te₅(0001) on Cmcm NaAlF₄(010)", "family": "junctions of semiconductors and insulators", "design": {"substrate": "NaAlF4", "film": "Ge2Sb2Te5", "fit": 1}, "method": "One abrupt interface between two stoichiometric slabs in vacuum, at 0 K, with the film strained to the substrate. Indices are on the axes of each space group's standard setting. Each crystal was relaxed beforehand in r²SCAN+rVV10 in VASP. The learned potential PET-MAD ranked its faces and endings, and with D3 chose the arrangement, and but for magnetic metals and some other magnets set the film's thinning and inner displacements and each slab's far face, which DFT holds as they are. r²SCAN+rVV10 in our DFT code (PAW, 480 eV, dipole correction) relaxed up to 6 Å on each side of the interface, and the same atoms of each slab alone, for up to three pairs of endings. The values are those of the pair with the highest work of separation less the cost of its two cuts, which is the potential's less what the bare slabs gain in DFT. Band edges are those of the unstrained bulk crystals in HSE06, plus any spin–orbit shift from r²SCAN in VASP, lined up by the atoms' potentials in each slab's middle, and followed to the interface along any field there.", "check_against_measurements": {"summary": "The valence offsets were compared with published measurements on 103 pairs, whatever face was measured, and the conduction offsets on 40, many of them derived from measured gaps. They were 0.91 and 0.93 eV off (root mean square). Half of the valence offsets were within 0.38 eV, but 19 missed by over 1 eV, and the worst by 3.9 eV. Sorted afterwards, those with a face that is said to be made neutral by a partly filled plane, or with a warning of a field, did no better than predicting no change, and those with a gap of over 6 eV were about 1.2 eV off. The work and the dipole are unchecked. About a fifth of the library was added after this comparison: most of its magnets, ordered alloys and semimetals, every crystal of over 24 atoms, and those with Pr, Nd or a noble gas.", "properties": {"valence offset": {"bar": "missed, with a mean error in a change of 0.92 eV, against a bar of 0.35 and 1.76 for predicting no change", "least_change_taken_as_resolved": "0.95 eV"}, "conduction offset": {"bar": "missed, with a mean error in a change of 0.70 eV, against a bar of 0.35 and 1.42 for predicting no change", "least_change_taken_as_resolved": "0.95 eV"}}}, "known_limit": "Our DFT code often warns that a k-mesh, which is shifted off Γ, lacks the crystal's symmetry. For 107 bulk crystals with that warning, the HSE06 gaps were within 0.1 eV of VASP's. Its effect on the slabs is untested.", "warnings": ["Spin–orbit coupling may close or invert Ge₂Sb₂Te₅'s gap, which these edges don't allow for, so they may be out by a few tenths of an eV.", "Ge₂Sb₂Te₅ is a small ordered cell, which stands for a crystal whose mixed atoms are usually disordered. Its gap and band edges may differ from a random one's by a few tenths of an eV.", "Nothing tests how far the two crystals would react in time, or whether this interface could be grown. Other faces, endings or oxygen contents can give very different values."], "substrate": {"formula": "NaAlF4", "space_group": "Cmcm", "lattice_lengths_A": [3.606, 14.765, 5.215], "face": "(010)", "cells_in_the_ending": 1, "outer_planes_before_relaxing": "Na, F₂ at 0.4 Å, AlF at 1.6 Å, F₂ at 2.9 Å", "on_the_relaxed_bare_face": "each element's outermost atom lies at a depth of 0.0 Å for Na, 0.0 Å for F and 1.2 Å for Al", "hse06_gap_eV": 9.29, "r2scan_rvv10_gap_without_spin_orbit_coupling_eV": 7.71, "spin_orbit_coupling_included": false, "bare_ionisation_energy_eV": 9.62, "bare_electron_affinity_eV": 0.32}, "film": {"formula": "Ge2Sb2Te5", "space_group": "P-3m1", "lattice_lengths_A": [4.243, 4.243, 17.33], "face": "(0001)", "cells_in_the_ending": 1, "outer_planes_before_relaxing": "Te, Sb at 1.7 Å", "on_the_relaxed_bare_face": "each element's outermost atom lies at a depth of 0.0 Å for Te, 1.7 Å for Sb and 5.5 Å for Ge", "note": "The lattice lengths are the unstrained crystal's, and the bare levels the strained film's.", "hse06_gap_eV": 0.33, "r2scan_rvv10_gap_without_spin_orbit_coupling_eV": 0.37, "spin_orbit_coupling_included": true, "bare_ionisation_energy_eV": 4.58, "bare_electron_affinity_eV": 4.24}, "fit": "5 cells of Ge₂Sb₂Te₅(0001) on 4 of NaAlF₄(010), with [1-100] along [100], in 75.2 Å² and 234 atoms; the film is strained by −1.7% and −1.9% in the plane and +1.9% along its normal", "values": {"valence_offset_eV": 5.3, "conduction_offset_eV": -3.66, "work_of_separation_J_per_m2": 0.22, "shortest_distance_across_A": 3.29, "interface_dipole_eV": 0.26, "alignment": "straddling (type I), with the lower conduction edge in Ge₂Sb₂Te₅ and the higher valence edge in Ge₂Sb₂Te₅"}, "standard_errors": {}, "definitions": {"valence_offset_eV": "The film's valence edge less the substrate's.", "conduction_offset_eV": "The film's conduction edge less the substrate's.", "work_of_separation_J_per_m2": "The energy to part the interface into two relaxed slabs, with the film still strained.", "shortest_distance_across_A": "The shortest distance between an atom of the substrate and one of the film.", "interface_dipole_eV": "How far joining raises the film's levels against the substrate's, from where a common vacuum level puts them."}, "search": ["the learned potential PET-MAD, with D3's dispersion, relaxed 32 placings, and has a work of separation of 0.25 J/m² for this one", "NaAlF₄ ends, before relaxing and in one cell of its face, in Na, F₂ at 0.4 Å, AlF at 1.6 Å, F₂ at 2.9 Å", "Ge₂Sb₂Te₅ ends, before relaxing and in one cell of its face, in Te, Sb at 1.7 Å"], "other_endings": [], "bonding": "shortest distance across 3.29 Å (Te–Na, the film's atom first); contacts within 1.17 times their covalent radii and 0.7 Å of both atoms' shortest: Te–Na 5.3 per nm² at 3.29–3.42 Å", "structure": {"cell_A": [[-7.213, 0.0, 0.0], [-3.606, -10.43, 0.0], [0.0, 0.0, 69.12]], "symbols": "Na F F Al F F F F Al F F Na Na F F Al F F F F Al F F Na Na F F Al F F F F Al F F Na Na F F Al F F F F Al F F Na Na F F Al F F F F Al F F Na Na F F Al F F F F Al F F Na Na F F Al F F F F Al F F Na Na F F Al F F F F Al F F Na Na F F Al F F F F Al F F Na Na F F Al F F F F Al F F Na Na F F Al F F F F Al F F Na Na F F Al F F F F Al F F Na Te Sb Te Ge Te Ge Te Sb Te Te Sb Te Ge Te Ge Te Sb Te Te Sb Te Ge Te Ge Te Sb Te Te Sb Te Ge Te Ge Te Sb Te Te Sb Te Ge Te Ge Te Sb Te Te Sb Te Ge Te Ge Te Sb Te Te Sb Te Ge Te Ge Te Sb Te Te Sb Te Ge Te Ge Te Sb Te Te Sb Te Ge Te Ge Te Sb Te Te Sb Te Ge Te Ge Te Sb Te", "substrate_atoms": 144, "positions_from_the_learned_potential_A": [[-5.41, -1.3, 7.07], [-7.21, -5.18, 7.07], [-7.21, -2.63, 7.08], [-3.61, -3.91, 8.29], [-5.41, -3.91, 8.38], [-7.22, -2.61, 9.6], [-7.21, -5.22, 9.59], [-5.41, -1.3, 10.8], [-7.21, -1.3, 10.86], [-7.21, -0.06, 12.13], [-7.21, -2.55, 12.13], [-5.41, -3.91, 12.48], [-7.21, -1.3, 14.09], [-5.41, -5.16, 14.45], [-5.41, -2.67, 14.45], [-5.41, -3.91, 15.71], [-7.21, -3.91, 15.77], [-5.41, -2.61, 16.98], [-5.41, -5.21, 16.98], [-7.21, -1.3, 18.18], [-5.41, -1.3, 18.24], [-5.41, -0.06, 19.51], [-5.41, -2.55, 19.51], [-7.21, -3.91, 19.86], [-5.41, -1.3, 21.48], [-7.21, -5.16, 21.83], [-7.21, -2.67, 21.83], [-3.59, -3.91, 23.09], [-5.41, -3.91, 23.25], [-7.32, -2.61, 24.37], [-7.31, -5.21, 24.37], [-5.41, -1.51, 25.57], [-7.21, -1.3, 25.66], [-3.74, -0.04, 26.88], [-3.49, -2.57, 26.87], [-5.41, -3.79, 26.91], [-1.81, -1.3, 7.07], [-3.61, -5.18, 7.07], [-3.61, -2.63, 7.08], [-7.21, -3.91, 8.29], [-1.8, -3.91, 8.38], [-3.61, -2.61, 9.6], [-3.61, -5.22, 9.59], [-1.8, -1.3, 10.8], [-3.61, -1.3, 10.86], [-3.61, -0.06, 12.13], [-3.61, -2.55, 12.13], [-1.8, -3.91, 12.48], [-3.61, -1.3, 14.09], [-1.8, -5.16, 14.45], [-1.8, -2.67, 14.45], [-1.8, -3.91, 15.71], [-3.61, -3.91, 15.77], [-1.8, -2.61, 16.98], [-9.02, -5.21, 16.98], [-3.61, -1.3, 18.18], [-1.8, -1.3, 18.24], [-1.8, -0.06, 19.51], [-1.8, -2.55, 19.51], [-3.61, -3.91, 19.86], [-1.8, -1.3, 21.48], [-3.61, -5.16, 21.83], [-3.61, -2.67, 21.83], [-7.22, -3.91, 23.09], [-1.8, -3.92, 23.09], [-3.5, -2.6, 24.36], [-3.51, -5.21, 24.37], [-1.8, -1.1, 25.59], [-3.61, -1.3, 25.66], [-7.08, -0.03, 26.86], [-7.33, -2.56, 26.88], [-1.8, -4.01, 26.72], [-5.41, -6.51, 7.07], [-7.21, -10.39, 7.07], [-7.21, -7.85, 7.08], [-3.61, -9.13, 8.29], [-5.41, -9.13, 8.38], [-7.22, -7.83, 9.6], [-3.61, -0.0, 9.59], [-5.41, -6.52, 10.8], [-7.21, -6.52, 10.86], [-7.21, -5.27, 12.13], [-7.21, -7.76, 12.13], [-5.41, -9.13, 12.48], [-7.21, -6.52, 14.09], [-5.41, -10.37, 14.45], [-5.41, -7.88, 14.45], [-5.41, -9.13, 15.71], [-7.21, -9.13, 15.77], [-5.41, -7.82, 16.98], [-1.8, 0.0, 16.98], [-7.21, -6.52, 18.18], [-5.41, -6.52, 18.24], [-5.41, -5.27, 19.51], [-5.41, -7.76, 19.51], [-7.21, -9.13, 19.86], [-5.41, -6.52, 21.48], [-7.21, -10.37, 21.83], [-7.21, -7.88, 21.83], [-3.59, -9.13, 23.09], [-5.41, -9.13, 23.23], [-7.29, -7.82, 24.37], [-3.7, -0.01, 24.36], [-5.41, -6.5, 25.39], [-7.18, -6.52, 25.66], [-3.7, -5.24, 26.86], [-3.72, -7.79, 26.87], [-5.41, -9.25, 26.88], [-9.02, -6.51, 7.07], [-3.61, -10.39, 7.07], [-3.61, -7.85, 7.08], [-7.21, -9.13, 8.29], [-9.02, -9.13, 8.38], [-3.61, -7.83, 9.6], [-7.21, -0.0, 9.59], [-9.02, -6.52, 10.8], [-3.61, -6.52, 10.86], [-3.61, -5.27, 12.13], [-3.61, -7.76, 12.13], [-9.02, -9.13, 12.48], [-3.61, -6.52, 14.09], [-9.02, -10.37, 14.45], [-9.02, -7.88, 14.45], [-9.02, -9.13, 15.71], [-3.61, -9.13, 15.77], [-9.02, -7.82, 16.98], [-5.41, 0.0, 16.98], [-3.61, -6.52, 18.18], [-9.02, -6.52, 18.24], [-9.02, -5.27, 19.51], [-9.02, -7.76, 19.51], [-3.61, -9.13, 19.86], [-9.02, -6.52, 21.48], [-3.61, -10.37, 21.83], [-3.61, -7.88, 21.83], [-7.22, -9.13, 23.09], [-9.02, -9.12, 23.1], [-3.53, -7.83, 24.37], [-7.12, -0.01, 24.36], [-9.01, -6.54, 25.73], [-3.63, -6.52, 25.66], [-7.12, -5.24, 26.86], [-7.09, -7.79, 26.86], [-9.01, -9.0, 26.74], [-7.73, -2.16, 62.05], [-6.53, -0.08, 60.32], [-1.72, -0.08, 58.26], [-7.74, -2.17, 56.58], [-6.54, -0.08, 54.83], [-1.73, -0.08, 53.08], [-7.74, -2.16, 51.39], [-6.54, -0.08, 49.32], [-1.73, -0.08, 47.59], [-7.73, -2.16, 44.41], [-6.53, -0.08, 42.67], [-1.73, -0.08, 40.61], [-7.74, -2.17, 38.92], [-6.54, -0.08, 37.17], [-1.73, -0.08, 35.42], [-7.74, -2.17, 33.74], [-6.55, -0.08, 31.7], [-1.73, -0.08, 29.96], [-4.12, -4.25, 62.05], [-2.92, -2.16, 60.32], [-5.33, -2.16, 58.26], [-4.13, -4.25, 56.58], [-2.93, -2.16, 54.83], [-5.34, -2.17, 53.08], [-4.13, -4.25, 51.39], [-2.93, -2.16, 49.32], [-5.34, -2.16, 47.59], [-4.13, -4.25, 44.41], [-2.93, -2.17, 42.67], [-5.33, -2.16, 40.61], [-4.13, -4.25, 38.92], [-2.93, -2.16, 37.17], [-5.34, -2.17, 35.42], [-4.13, -4.25, 33.74], [-2.96, -2.17, 31.69], [-5.34, -2.15, 29.94], [-4.12, -8.42, 62.05], [-2.92, -6.34, 60.32], [-5.33, -6.33, 58.26], [-4.13, -8.42, 56.58], [-2.93, -6.33, 54.83], [-5.34, -6.34, 53.08], [-4.13, -8.42, 51.39], [-2.93, -6.33, 49.32], [-5.34, -6.34, 47.59], [-4.13, -8.42, 44.41], [-2.93, -6.34, 42.67], [-5.33, -6.34, 40.61], [-4.13, -8.42, 38.92], [-2.93, -6.33, 37.17], [-5.34, -6.34, 35.42], [-4.13, -8.43, 33.74], [-2.97, -6.33, 31.67], [-5.33, -6.34, 29.89], [-7.73, -6.33, 62.05], [-6.53, -4.25, 60.32], [-1.72, -4.25, 58.26], [-7.74, -6.34, 56.58], [-6.54, -4.25, 54.83], [-1.73, -4.25, 53.08], [-7.74, -6.34, 51.39], [-6.54, -4.25, 49.32], [-1.73, -4.25, 47.59], [-7.73, -6.34, 44.41], [-6.53, -4.25, 42.67], [-1.73, -4.25, 40.61], [-7.74, -6.34, 38.92], [-6.54, -4.25, 37.17], [-1.73, -4.25, 35.42], [-7.75, -6.33, 33.74], [-6.52, -4.25, 31.66], [-1.74, -4.25, 29.98], [-4.12, -0.08, 62.05], [-6.53, -8.42, 60.32], [-8.94, -8.42, 58.26], [-4.13, -0.08, 56.58], [-6.54, -8.42, 54.83], [-8.94, -8.42, 53.08], [-4.13, -0.08, 51.39], [-6.54, -8.42, 49.32], [-8.94, -8.42, 47.59], [-4.13, -0.08, 44.41], [-6.53, -8.42, 42.67], [-8.94, -8.42, 40.61], [-4.13, -0.08, 38.92], [-6.54, -8.42, 37.17], [-8.94, -8.42, 35.42], [-4.13, -0.07, 33.74], [-6.53, -8.41, 31.67], [-8.95, -8.43, 29.98]], "relaxed_positions_A": [[-5.41, -1.3, 7.07], [-7.21, -5.18, 7.07], [-7.21, -2.63, 7.08], [-3.61, -3.91, 8.29], [-5.41, -3.91, 8.38], [-7.22, -2.61, 9.6], [-7.21, -5.22, 9.59], [-5.41, -1.3, 10.8], [-7.21, -1.3, 10.86], [-7.21, -0.06, 12.13], [-7.21, -2.55, 12.13], [-5.41, -3.91, 12.48], [-7.21, -1.3, 14.09], [-5.41, -5.16, 14.45], [-5.41, -2.67, 14.45], [-5.41, -3.91, 15.71], [-7.21, -3.91, 15.77], [-5.41, -2.61, 16.98], [-5.41, -5.21, 16.98], [-7.21, -1.3, 18.18], [-5.41, -1.3, 18.24], [-5.41, -0.06, 19.51], [-5.41, -2.55, 19.51], [-7.21, -3.91, 19.86], [-5.41, -1.3, 21.48], [-7.21, -5.16, 21.83], [-7.21, -2.67, 21.83], [-3.59, -3.91, 23.09], [-5.41, -3.91, 23.23], [-7.32, -2.61, 24.37], [-7.32, -5.21, 24.37], [-5.41, -1.51, 25.56], [-7.21, -1.3, 25.67], [-3.73, -0.04, 26.87], [-3.49, -2.57, 26.87], [-5.41, -3.79, 26.96], [-1.81, -1.3, 7.07], [-3.61, -5.18, 7.07], [-3.61, -2.63, 7.08], [-7.21, -3.91, 8.29], [-1.8, -3.91, 8.38], [-3.61, -2.61, 9.6], [-3.61, -5.22, 9.59], [-1.8, -1.3, 10.8], [-3.61, -1.3, 10.86], [-3.61, -0.06, 12.13], [-3.61, -2.55, 12.13], [-1.8, -3.91, 12.48], [-3.61, -1.3, 14.09], [-1.8, -5.16, 14.45], [-1.8, -2.67, 14.45], [-1.8, -3.91, 15.71], [-3.61, -3.91, 15.77], [-1.8, -2.61, 16.98], [-9.02, -5.21, 16.98], [-3.61, -1.3, 18.18], [-1.8, -1.3, 18.24], [-1.8, -0.06, 19.51], [-1.8, -2.55, 19.51], [-3.61, -3.91, 19.86], [-1.8, -1.3, 21.48], [-3.61, -5.16, 21.83], [-3.61, -2.67, 21.83], [-7.22, -3.91, 23.09], [-1.8, -3.91, 23.08], [-3.5, -2.6, 24.36], [-3.5, -5.21, 24.37], [-1.8, -1.1, 25.59], [-3.61, -1.3, 25.67], [-7.08, -0.03, 26.86], [-7.32, -2.57, 26.87], [-1.8, -4.02, 26.71], [-5.41, -6.51, 7.07], [-7.21, -10.39, 7.07], [-7.21, -7.85, 7.08], [-3.61, -9.13, 8.29], [-5.41, -9.13, 8.38], [-7.22, -7.83, 9.6], [-3.61, -0.0, 9.59], [-5.41, -6.52, 10.8], [-7.21, -6.52, 10.86], [-7.21, -5.27, 12.13], [-7.21, -7.76, 12.13], [-5.41, -9.13, 12.48], [-7.21, -6.52, 14.09], [-5.41, -10.37, 14.45], [-5.41, -7.88, 14.45], [-5.41, -9.13, 15.71], [-7.21, -9.13, 15.77], [-5.41, -7.82, 16.98], [-1.8, 0.0, 16.98], [-7.21, -6.52, 18.18], [-5.41, -6.52, 18.24], [-5.41, -5.27, 19.51], [-5.41, -7.76, 19.51], [-7.21, -9.13, 19.86], [-5.41, -6.52, 21.48], [-7.21, -10.37, 21.83], [-7.21, -7.88, 21.83], [-3.6, -9.13, 23.09], [-5.41, -9.13, 23.23], [-7.3, -7.83, 24.37], [-3.69, -0.01, 24.36], [-5.41, -6.51, 25.37], [-7.18, -6.52, 25.66], [-3.71, -5.24, 26.86], [-3.72, -7.79, 26.86], [-5.41, -9.25, 26.9], [-9.02, -6.51, 7.07], [-3.61, -10.39, 7.07], [-3.61, -7.85, 7.08], [-7.21, -9.13, 8.29], [-9.02, -9.13, 8.38], [-3.61, -7.83, 9.6], [-7.21, -0.0, 9.59], [-9.02, -6.52, 10.8], [-3.61, -6.52, 10.86], [-3.61, -5.27, 12.13], [-3.61, -7.76, 12.13], [-9.02, -9.13, 12.48], [-3.61, -6.52, 14.09], [-9.02, -10.37, 14.45], [-9.02, -7.88, 14.45], [-9.02, -9.13, 15.71], [-3.61, -9.13, 15.77], [-9.02, -7.82, 16.98], [-5.41, 0.0, 16.98], [-3.61, -6.52, 18.18], [-9.02, -6.52, 18.24], [-9.02, -5.27, 19.51], [-9.02, -7.76, 19.51], [-3.61, -9.13, 19.86], [-9.02, -6.52, 21.48], [-3.61, -10.37, 21.83], [-3.61, -7.88, 21.83], [-7.22, -9.13, 23.09], [-9.02, -9.12, 23.09], [-3.52, -7.83, 24.37], [-7.12, -0.01, 24.36], [-9.01, -6.53, 25.74], [-3.63, -6.52, 25.66], [-7.11, -5.24, 26.86], [-7.09, -7.79, 26.86], [-9.01, -9.0, 26.75], [-7.74, -2.16, 62.07], [-6.54, -0.08, 60.33], [-1.73, -0.08, 58.28], [-7.75, -2.17, 56.6], [-6.55, -0.08, 54.84], [-1.74, -0.08, 53.1], [-7.75, -2.17, 51.41], [-6.55, -0.08, 49.34], [-1.74, -0.08, 47.6], [-7.74, -2.17, 44.42], [-6.54, -0.08, 42.69], [-1.74, -0.08, 40.62], [-7.75, -2.17, 38.93], [-6.55, -0.08, 37.18], [-1.74, -0.08, 35.44], [-7.75, -2.17, 33.75], [-6.57, -0.08, 31.71], [-1.75, -0.09, 29.98], [-4.13, -4.25, 62.07], [-2.93, -2.17, 60.33], [-5.34, -2.16, 58.28], [-4.14, -4.26, 56.6], [-2.94, -2.17, 54.84], [-5.35, -2.17, 53.1], [-4.14, -4.25, 51.41], [-2.94, -2.17, 49.34], [-5.35, -2.17, 47.6], [-4.14, -4.25, 44.42], [-2.94, -2.17, 42.69], [-5.34, -2.17, 40.62], [-4.14, -4.26, 38.93], [-2.94, -2.17, 37.18], [-5.35, -2.17, 35.44], [-4.15, -4.25, 33.74], [-2.97, -2.17, 31.71], [-5.35, -2.15, 29.96], [-4.13, -8.42, 62.07], [-2.93, -6.34, 60.33], [-5.34, -6.34, 58.28], [-4.14, -8.43, 56.6], [-2.94, -6.34, 54.84], [-5.35, -6.34, 53.1], [-4.14, -8.42, 51.41], [-2.94, -6.34, 49.34], [-5.35, -6.34, 47.6], [-4.14, -8.42, 44.42], [-2.94, -6.34, 42.69], [-5.34, -6.34, 40.62], [-4.14, -8.43, 38.93], [-2.94, -6.34, 37.18], [-5.35, -6.34, 35.44], [-4.15, -8.42, 33.74], [-2.98, -6.34, 31.69], [-5.35, -6.34, 29.93], [-7.74, -6.34, 62.07], [-6.54, -4.25, 60.33], [-1.73, -4.25, 58.28], [-7.75, -6.34, 56.6], [-6.55, -4.25, 54.84], [-1.74, -4.25, 53.1], [-7.75, -6.34, 51.41], [-6.55, -4.25, 49.34], [-1.74, -4.25, 47.6], [-7.74, -6.34, 44.42], [-6.54, -4.26, 42.69], [-1.74, -4.25, 40.62], [-7.75, -6.34, 38.93], [-6.55, -4.25, 37.18], [-1.74, -4.25, 35.44], [-7.75, -6.33, 33.75], [-6.55, -4.26, 31.68], [-1.75, -4.25, 29.99], [-4.13, -0.08, 62.07], [-6.54, -8.42, 60.33], [-8.95, -8.42, 58.28], [-4.14, -0.08, 56.6], [-6.55, -8.42, 54.84], [-8.95, -8.43, 53.1], [-4.14, -0.08, 51.41], [-6.55, -8.42, 49.34], [-8.95, -8.42, 47.6], [-4.14, -0.08, 44.42], [-6.54, -8.43, 42.69], [-8.95, -8.42, 40.62], [-4.14, -0.08, 38.93], [-6.55, -8.42, 37.18], [-8.95, -8.43, 35.44], [-4.14, -0.07, 33.75], [-6.55, -8.42, 31.69], [-8.96, -8.42, 29.99]], "largest_force_eV_per_A": 0.022}, "run_times": ["structure search with the learned potential PET-MAD and D3 (234 atoms): 805 s on 16 vCPUs (Intel Xeon).", "r²SCAN+rVV10 potentials and edges of a bulk crystal in our DFT code, 2 runs (9 to 12 atoms): 8 to 9 s each on 16 vCPUs (AMD EPYC, Intel Xeon).", "HSE06 band edges of a bulk crystal in our DFT code, 2 runs (9 to 12 atoms): 6 to 17 s each on 16 vCPUs (AMD EPYC).", "r²SCAN+rVV10 relaxation of a slab in our DFT code, 3 runs (90 to 234 atoms): 92 to 2,277 s each on 16 vCPUs (AMD EPYC).", "r²SCAN+rVV10 single point of a slab in our DFT code, 3 runs (90 to 234 atoms): 74 to 518 s each on 16 vCPUs (AMD EPYC)."]}